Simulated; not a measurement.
{"formula": "Mg3TiPd2", "space_group": "Fd-3m", "property": "Bader charges", "method": {"name": "r²SCAN, with Bader's analysis of the density", "program": "our DFT code", "known_error": "In our tests on over 100 crystals, our DFT code's and VASP's mean charges of an element differed by 0.01 e in the median, and by about 0.3 e at most, in perchlorates, where our DFT code's match a calculation with all the electrons."}, "notes": ["A Bader charge is not an oxidation state: in a salt it's usually smaller, and in an alloy it also counts how the atoms share the space.", "Our own script averages the atoms' charges, and gives any maximum of the density on a bond between two like atoms of a non-metal or metalloid to those atoms.", "Electrons between the atoms, as in an electride, count as an atom's unless the density has a maximum there."], "values": {"mean_charges_e": {"Mg": 1.42, "Ti": 1.3, "Pd": -2.78}, "mean_basin_volumes_Å3": {"Mg": 8.0, "Ti": 11.2, "Pd": 36.2}}, "structure": {"origin_choice": 2, "cell": {"a": 11.988}, "sites": [["Mg", "48f", 0.4323, 0.125, 0.125], ["Ti", "16c", 0, 0, 0], ["Pd", "32e", 0.212, 0.212, 0.212]], "relaxed_in": "r²SCAN", "starting_structure": "a guess, made by putting other elements into another crystal's structure, and relaxing or resizing it with learned potentials"}, "ground_state": {"method": "r²SCAN", "program": "our DFT code", "energy_above_hull_meV_per_atom": 12, "magnetic_order": "none"}, "run_times": {"this_property": ["Our DFT code, r²SCAN single point with Bader charges (24 atoms, 6×6×6 k-mesh): 1.8 min on 4 vCPUs (Intel Xeon)."]}}